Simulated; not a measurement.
{"series": "Thermal ALD on Co(0001) with H2O", "what_changes": "the metal's precursor", "about": "These values are gathered from the members' own records, and the series may have further members that aren't given here. A pair of members is compared in the methods that have both. The methods disagree on it if two put it in opposite orders, each by more than any stated margin, and it's otherwise too close to tell if one is within that margin. Signs are counted likewise. A percentage is null where the mean size is within the margin. Agreement between methods doesn't show that they're right.", "quantities": [{"quantity": "the lowest temperature at which the film grows, limited or not, in K", "methods_and_checks": ["Our own mean-field simulations of thermal ALD on one face of the film, every 25 °C from 50 to 650 °C, with rate constants from plane-wave DFT: rev-vdW-DF2's structures and vibrations, and each functional's single points. Doses are 10 Pa of the precursor for 2 s and 100 Pa of each co-reactant for 10 s. optB88-vdW is close kin to rev-vdW-DF2, and RPBE has no dispersion, which can give a molecule a false barrier to landing. The model has only the film's own surface and buries free carbon only where a quantity says so, so it can miss the decomposition that ends a real window. It assumes that by-products never return, so that an uphill cycle can run, that a dose of Si or B limits itself, and that just one layer of a compound film can react in a cycle, and mixes freely. It also assumes that H and a co-reactant's own species don't crowd the precursor's, though in DFT's layers they do. Many windows rest on that, so a note gives rev-vdW-DF2's value with shared crowding where it differs. Each cycle has its own list of steps, whose choice can change a carbon-bearing precursor's growth hundreds of times, and decide whether there is any. A full layer can jam, since a step's products need their whole size in it, which can give a false lack of growth. Growth can be very sensitive to those sizes: making one residue 7% smaller cut one cycle's a hundredfold, and giving fragments that differ only in H their own sizes, in place of one, moved some onsets by over 200 K, in several functionals alike. Growth counts as the film's where it's near its composition, the precursor doesn't go on depositing with its residues, and no one foreign solid stays favoured, with over one atom a nm² of its foreign elements on the face, through all the doses (in unlimited growth, the precursor's) of the last cycle, or of most of the last ones where they swing. One usually is after some dose, so a real film may be impure. Growth doesn't count as self-limited where a longer dose of the precursor, or of a co-reactant with Al or Zn, was found to raise the deposit steeply, to several layers. All four functionals put every checked deposition from a halide, a carbonyl or RuO4 too far uphill, by about half of its enthalpy's mean size, so a lack of growth, or etching, may be false even where they agree. This model missed our pass mark against published processes (70% of each outcome right, and temperatures within 50 K, better than guessing their median and 75% in order). So did an earlier version, whose cases guided its changes. It ran at its own doses, on flat faces, and is fitted to no case, but wasn't built blind to any. Growth counted, self-limited or not, at any temperature that the paper tried, unless one foreign solid stayed favoured. The figures are rev-vdW-DF2's. Its new cases are too few for a pass. Of 6 processes that grew the metal, it grew it in 3, but all of those are just old cases with one more dose. In 6 that grew an oxide or a nitride, it grew no metal, but nothing else either. For 7 precursors, its temperatures of decomposition were a mean 219 K from the published ones (42% of the absolute temperature; +162 K with its sign), or 120 K (23%; +40 K) if their carbon can become graphite, against 85 K for guessing their median. Many of the published ones are only upper bounds, and one is disputed. On the old cases, which are no test of the changes, it grew the metal in 19 of the 24 that did (RPBE in 4, and rev-vdW-DF2 in 2 if every adsorbate crowds every other), and wrongly in 3 of the 11 that didn't. It was off by 78 K (16%; +58 K) in 18 lowest reported temperatures of growth, against 47 K for guessing, and by 267 K (50%; +255 K) in 8 of decomposition, or 126 K (24%; +37 K) with graphite, against 86 K. Temperatures outside 50 to 650 °C count as those ends, and without graphite 9 of the 15 precursors didn't decompose below 650 °C. Most of the processes that grew the metal burn the ligands of Ru, Rh or Ir, and none confirms the model's growth from a chloride, or of a silicide or an aluminide. The model also missed our pass mark on published processes for Co, Cu, Ni, Pt, W and four nitrides, with no silicide or aluminide among them. They were listed beforehand, but the model was then changed after runs on closely related cycles, and a few weren't calculated. In rev-vdW-DF2 it grew the metal in 13 of 15 that did (7 if every adsorbate crowds every other, and 4 in RPBE), though two of those were only a Cu precursor's own decomposition. The count stayed at 13 until more of nitrogen's steps were added, which made it 14, but that came after these results had been seen, so the gain is no test. It grew the metal in just 2 of 12 more that had been set aside as poorer tests. It grew a conducting nitride in 2 of 10 that did, and only from 450 °C. Of 28 that gave an oxide, another nitride or nothing, it wrongly grew the conductor in 11 (4 with that crowding), and nothing in 14. With O₂ or O₃ as the only co-reactant, all 12 processes of Co, Cu, Ni and W really gave oxides, but it gave the metal in 7. It was off by a mean 122 K (23% of the absolute temperature; +89 K with its sign) in 11 lowest reported temperatures of growth, most of all on the nitrides, against 79 K for guessing their median. In 11 temperatures of decomposition, many only bounds and none on Cu or Ni, it was off by 264 K (51%; +264 K), or 135 K (26%; +84 K) with graphite, against 66 K. Those figures count as 650 °C the 2 that didn't grow below that, and the 7 that didn't decompose (1 with graphite)."], "members": [{"member": "Co(CH2CHCH2)(CO)3", "note": "None up to 923 K in r²SCAN+rVV10. With shared crowding, 923 K. How much of it would form wasn't calculated. At 325 °C rev-vdW-DF2 favours solid C after Co(CH2CHCH2)(CO)3, by 1.07 eV an atom; and Co3O4 after H2O, by 0.27 eV an atom. The model keeps such atoms on top, for another dose to remove, so a real film may be less pure, or that solid. With no Hubbard U, rev-vdW-DF2 forms CoO from its elements with a static energy of -1.58 eV, 32% less in size than r²SCAN+rVV10's -2.33, so it may miss an oxide. The precursor's carbon has no sink in the model's main runs, so any that stays shuts the face, and limits the growth by assumption. A lack of deposition by the precursor alone, or a window's upper end, is therefore no sign that it's stable. In the other limit, if its carbon can also become graphite with no barrier, which may be too easy, the precursor alone first goes on depositing at 100 °C in rev-vdW-DF2. Only bare C atoms and chains become graphite, so any other fragments can jam the face, and delay that by over 100 K. Growth counts as self-limited at 600 to 650 °C in RPBE, though it's unlimited at a lower temperature. Only thresholds tell the two apart, so it may still rise in step with the dose. Near or below the simulated amounts of C*, DFT's layers rebuild the face or react, so their saturation is unsure, and a real face may go on reacting.", "rev-vdW-DF2": 523.0, "optB88-vdW": 548.0, "RPBE": 673.0}, {"member": "Co(CO)3(NO)", "note": "None up to 923 K in optB88-vdW. In optB88-vdW it may lie at a temperature above 673 K whose equations couldn't be integrated. With shared crowding, 923 K. How much of it would form wasn't calculated. With no Hubbard U, rev-vdW-DF2 forms CoO from its elements with a static energy of -1.58 eV, 32% less in size than r²SCAN+rVV10's -2.33, so it may miss an oxide. At 150 °C in r²SCAN+rVV10; 300 to 350 °C in RPBE the deposit rises in step with the precursor's dose, though the precursor alone deposits almost nothing. That run has only the shared steps, and may crowd the precursor's own O, N or Si differently, so either result may be false. The precursor's carbon has no sink in the model's main runs, so any that stays shuts the face, and limits the growth by assumption. A lack of deposition by the precursor alone, or a window's upper end, is therefore no sign that it's stable. In the other limit, if its carbon can also become graphite with no barrier, which may be too easy, the precursor alone first goes on depositing at 225 °C in rev-vdW-DF2. Only bare C atoms and chains become graphite, so any other fragments can jam the face, and delay that by over 100 K.", "rev-vdW-DF2": 898.0, "r²SCAN+rVV10": 748.0, "RPBE": 498.0}, {"member": "Co(EtCp)2", "note": "None up to 923 K in RPBE. With shared crowding, none. The cycles already deposit from 523 K in r²SCAN+rVV10 (solid C) and 498 K in optB88-vdW (solid C), and only the favouring of that solid keeps this from counting. How much of it would form wasn't calculated. At 325 °C rev-vdW-DF2 favours solid C after Co(EtCp)2, by 0.73 eV an atom; and Co3O4 after H2O, by 0.27 eV an atom. The model keeps such atoms on top, for another dose to remove, so a real film may be less pure, or that solid. With no Hubbard U, rev-vdW-DF2 forms CoO from its elements with a static energy of -1.58 eV, 32% less in size than r²SCAN+rVV10's -2.33, so it may miss an oxide. The precursor's carbon has no sink in the model's main runs, so any that stays shuts the face, and limits the growth by assumption. A lack of deposition by the precursor alone, or a window's upper end, is therefore no sign that it's stable. In the other limit, if its carbon can also become graphite with no barrier, which may be too easy, the precursor alone first goes on depositing at 200 °C in rev-vdW-DF2. Only bare C atoms and chains become graphite, so any other fragments can jam the face, and delay that by over 100 K. At 250 °C in rev-vdW-DF2 the cycles don't settle, but swing, and their mean is given. Such swings need the model's uniform layer, and may not be real. Near or below the simulated amounts of C*, DFT's layers rebuild the face or react, so their saturation is unsure, and a real face may go on reacting.", "rev-vdW-DF2": 523.0, "r²SCAN+rVV10": 623.0, "optB88-vdW": 573.0}, {"member": "Co(Me-amd)2", "note": "None up to 923 K in RPBE. With shared crowding, none. The cycles already deposit from 498 K in rev-vdW-DF2 (solid C), 548 K in r²SCAN+rVV10 (solid C) and 523 K in optB88-vdW (solid C), and only the favouring of that solid keeps this from counting. How much of it would form wasn't calculated. At 350 °C rev-vdW-DF2 favours solid C after Co(Me-amd)2, by 0.81 eV an atom; and Co3O4 after H2O, by 0.29 eV an atom. The model keeps such atoms on top, for another dose to remove, so a real film may be less pure, or that solid. With no Hubbard U, rev-vdW-DF2 forms CoO from its elements with a static energy of -1.58 eV, 32% less in size than r²SCAN+rVV10's -2.33, so it may miss an oxide. The precursor's carbon has no sink in the model's main runs, so any that stays shuts the face, and limits the growth by assumption. A lack of deposition by the precursor alone, or a window's upper end, is therefore no sign that it's stable. In the other limit, if its carbon can also become graphite with no barrier, which may be too easy, the precursor alone first goes on depositing at 250 °C in rev-vdW-DF2. Only bare C atoms and chains become graphite, so any other fragments can jam the face, and delay that by over 100 K. Each functional takes free Co(Me-amd)2 at its own lowest spin, with 1 unpaired electron in rev-vdW-DF2, but 3 in r²SCAN+rVV10. On the face they all began from rev-vdW-DF2's spin, so one that favours another may bind it too weakly, by up to several tenths of an eV. Near or below the simulated amounts of C*, DFT's layers rebuild the face or react, so their saturation is unsure, and a real face may go on reacting.", "rev-vdW-DF2": 573.0, "r²SCAN+rVV10": 623.0, "optB88-vdW": 623.0}, {"member": "Co(acac)2", "note": "None up to 923 K in RPBE. With shared crowding, none. How much of it would form wasn't calculated. At 325 °C rev-vdW-DF2 favours solid C after Co(acac)2, by 0.84 eV an atom; and Co3O4 after H2O, by 0.27 eV an atom. The model keeps such atoms on top, for another dose to remove, so a real film may be less pure, or that solid. With no Hubbard U, rev-vdW-DF2 forms CoO from its elements with a static energy of -1.58 eV, 32% less in size than r²SCAN+rVV10's -2.33, so it may miss an oxide. The precursor's carbon has no sink in the model's main runs, so any that stays shuts the face, and limits the growth by assumption. A lack of deposition by the precursor alone, or a window's upper end, is therefore no sign that it's stable. In the other limit, if its carbon can also become graphite with no barrier, which may be too easy, the precursor alone first goes on depositing at 150 °C in rev-vdW-DF2. Only bare C atoms and chains become graphite, so any other fragments can jam the face, and delay that by over 100 K. Each functional takes free Co(acac)2 at its own lowest spin, with 1 unpaired electron in rev-vdW-DF2, but 3 in r²SCAN+rVV10. On the face they all began from rev-vdW-DF2's spin, so one that favours another may bind it too weakly, by up to several tenths of an eV. Near or below the simulated amounts of C*, DFT's layers rebuild the face or react, so their saturation is unsure, and a real face may go on reacting.", "rev-vdW-DF2": 523.0, "r²SCAN+rVV10": 598.0, "optB88-vdW": 548.0}, {"member": "Co(acac)3", "note": "None up to 923 K in RPBE. With shared crowding, none. How much of it would form wasn't calculated. At 325 °C rev-vdW-DF2 favours solid C after Co(acac)3, by 0.75 eV an atom; and Co3O4 after H2O, by 0.27 eV an atom. The model keeps such atoms on top, for another dose to remove, so a real film may be less pure, or that solid. With no Hubbard U, rev-vdW-DF2 forms CoO from its elements with a static energy of -1.58 eV, 32% less in size than r²SCAN+rVV10's -2.33, so it may miss an oxide. As the precursor lands, a ligand already lets go of much of its hold on the metal, so its binding includes that, and its first barriers aren't those of the whole molecule. Whether a search finds such a form is partly chance, and can make similar precursors' binding differ by over 2 eV. The precursor's carbon has no sink in the model's main runs, so any that stays shuts the face, and limits the growth by assumption. A lack of deposition by the precursor alone, or a window's upper end, is therefore no sign that it's stable. In the other limit, if its carbon can also become graphite with no barrier, which may be too easy, the precursor alone first goes on depositing at 175 °C in rev-vdW-DF2. Only bare C atoms and chains become graphite, so any other fragments can jam the face, and delay that by over 100 K. Near or below the simulated amounts of C*, DFT's layers rebuild the face or react, so their saturation is unsure, and a real face may go on reacting.", "rev-vdW-DF2": 523.0, "r²SCAN+rVV10": 598.0, "optB88-vdW": 523.0}, {"member": "Co(iPr-amd)2", "note": "None up to 923 K in RPBE. With shared crowding, none. The cycles already deposit from 523 K in r²SCAN+rVV10 (solid C), and only the favouring of that solid keeps this from counting. How much of it would form wasn't calculated. At 375 °C rev-vdW-DF2 favours solid C after Co(iPr-amd)2, by 0.70 eV an atom; and Co3O4 after H2O, by 0.30 eV an atom. The model keeps such atoms on top, for another dose to remove, so a real film may be less pure, or that solid. With no Hubbard U, rev-vdW-DF2 forms CoO from its elements with a static energy of -1.58 eV, 32% less in size than r²SCAN+rVV10's -2.33, so it may miss an oxide. As the precursor lands, a ligand already lets go of much of its hold on the metal, so its binding includes that, and its first barriers aren't those of the whole molecule. Whether a search finds such a form is partly chance, and can make similar precursors' binding differ by over 2 eV. The precursor's carbon has no sink in the model's main runs, so any that stays shuts the face, and limits the growth by assumption. A lack of deposition by the precursor alone, or a window's upper end, is therefore no sign that it's stable. In the other limit, if its carbon can also become graphite with no barrier, which may be too easy, the precursor alone first goes on depositing at 375 °C in rev-vdW-DF2. Only bare C atoms and chains become graphite, so any other fragments can jam the face, and delay that by over 100 K. Each functional takes free Co(iPr-amd)2 at its own lowest spin, with 1 unpaired electron in rev-vdW-DF2, but 3 in r²SCAN+rVV10 and 3 in RPBE. On the face they all began from rev-vdW-DF2's spin, so one that favours another may bind it too weakly, by up to several tenths of an eV. Near or below the simulated amounts of C*, DFT's layers rebuild the face or react, so their saturation is unsure, and a real face may go on reacting.", "rev-vdW-DF2": 623.0, "r²SCAN+rVV10": 598.0, "optB88-vdW": 623.0}, {"member": "Co(tmeda)Cl2", "note": "None up to 923 K in rev-vdW-DF2, r²SCAN+rVV10, optB88-vdW and RPBE. With no Hubbard U, rev-vdW-DF2 forms CoO from its elements with a static energy of -1.58 eV, 32% less in size than r²SCAN+rVV10's -2.33, so it may miss an oxide. The precursor's carbon has no sink in the model's main runs, so any that stays shuts the face, and limits the growth by assumption. A lack of deposition by the precursor alone, or a window's upper end, is therefore no sign that it's stable. In the other limit, if its carbon can also become graphite with no barrier, which may be too easy, the precursor alone still stops up to 650 °C in rev-vdW-DF2. Other residues, or fragments that don't reach bare C, can still shut the face, so that is no sign of stability either."}, {"member": "Co2(CO)8", "note": "Perhaps lower in rev-vdW-DF2, r²SCAN+rVV10, optB88-vdW and RPBE. With no Hubbard U, rev-vdW-DF2 forms CoO from its elements with a static energy of -1.58 eV, 32% less in size than r²SCAN+rVV10's -2.33, so it may miss an oxide. The precursor's carbon has no sink in the model's main runs, so any that stays shuts the face, and limits the growth by assumption. A lack of deposition by the precursor alone, or a window's upper end, is therefore no sign that it's stable. In the other limit, if its carbon can also become graphite with no barrier, which may be too easy, the precursor alone first goes on depositing at 50 °C in rev-vdW-DF2. Only bare C atoms and chains become graphite, so any other fragments can jam the face, and delay that by over 100 K.", "rev-vdW-DF2": 323.0, "r²SCAN+rVV10": 323.0, "optB88-vdW": 323.0, "RPBE": 323.0}, {"member": "CoCl2", "note": "None up to 923 K in rev-vdW-DF2, r²SCAN+rVV10, optB88-vdW and RPBE. The cycles already deposit from 698 K in rev-vdW-DF2 (solid Co3O4) and 748 K in optB88-vdW (solid Co3O4), and only the favouring of that solid keeps this from counting. How much of it would form wasn't calculated. For this halide the functionals may err downhill. rev-vdW-DF2's enthalpy of 1/2 [CoCl2]2(g) → Co(s) + Cl2(g) at 25 °C is 0.99 eV, 40% under ωB97M-V's 1.66 (which uses the metal's measured sublimation), and optB88-vdW's is near it. So their growth, above all by the precursor alone, may be false or begin too cold. With no Hubbard U, rev-vdW-DF2 forms CoO from its elements with a static energy of -1.58 eV, 32% less in size than r²SCAN+rVV10's -2.33, so it may miss an oxide. In rev-vdW-DF2 CoCl2's dose is over 10,000 times its vapour pressure at 50 to 225 °C, so it would probably just condense there. The model doesn't let it, so any growth there may be false."}, {"member": "CoCp(CO)2", "note": "With shared crowding, none. The cycles already deposit from 498 K in rev-vdW-DF2 (solid C), 323 K in r²SCAN+rVV10 (solid C), 523 K in optB88-vdW (solid C) and 623 K in RPBE (solid C), and only the favouring of that solid keeps this from counting. How much of it would form wasn't calculated. At 350 °C rev-vdW-DF2 favours solid C after CoCp(CO)2, by 0.97 eV an atom; and Co3O4 after H2O, by 0.29 eV an atom. The model keeps such atoms on top, for another dose to remove, so a real film may be less pure, or that solid. With no Hubbard U, rev-vdW-DF2 forms CoO from its elements with a static energy of -1.58 eV, 32% less in size than r²SCAN+rVV10's -2.33, so it may miss an oxide. The precursor's carbon has no sink in the model's main runs, so any that stays shuts the face, and limits the growth by assumption. A lack of deposition by the precursor alone, or a window's upper end, is therefore no sign that it's stable. In the other limit, if its carbon can also become graphite with no barrier, which may be too easy, the precursor alone first goes on depositing at 225 °C in rev-vdW-DF2. Only bare C atoms and chains become graphite, so any other fragments can jam the face, and delay that by over 100 K. At 275 °C in optB88-vdW the cycles don't settle, but swing, and their mean is given. Such swings need the model's uniform layer, and may not be real.", "rev-vdW-DF2": 548.0, "r²SCAN+rVV10": 598.0, "optB88-vdW": 548.0, "RPBE": 698.0}, {"member": "CoCp2", "note": "None up to 923 K in RPBE. With shared crowding, none. The cycles already deposit from 498 K in rev-vdW-DF2 (solid C), 548 K in r²SCAN+rVV10 (solid C) and 523 K in optB88-vdW (solid C), and only the favouring of that solid keeps this from counting. How much of it would form wasn't calculated. At 350 °C rev-vdW-DF2 favours solid C after CoCp2, by 0.90 eV an atom; and Co3O4 after H2O, by 0.29 eV an atom. The model keeps such atoms on top, for another dose to remove, so a real film may be less pure, or that solid. With no Hubbard U, rev-vdW-DF2 forms CoO from its elements with a static energy of -1.58 eV, 32% less in size than r²SCAN+rVV10's -2.33, so it may miss an oxide. The precursor's carbon has no sink in the model's main runs, so any that stays shuts the face, and limits the growth by assumption. A lack of deposition by the precursor alone, or a window's upper end, is therefore no sign that it's stable. In the other limit, if its carbon can also become graphite with no barrier, which may be too easy, the precursor alone first goes on depositing at 200 °C in rev-vdW-DF2. Only bare C atoms and chains become graphite, so any other fragments can jam the face, and delay that by over 100 K.", "rev-vdW-DF2": 548.0, "r²SCAN+rVV10": 648.0, "optB88-vdW": 598.0}, {"member": "CoH(PF3)4", "note": "None up to 923 K in rev-vdW-DF2, r²SCAN+rVV10, optB88-vdW and RPBE. The cycles already deposit from 348 K in rev-vdW-DF2 (solid Co3O4), 448 K in r²SCAN+rVV10 (solid Co3O4) and 323 K in optB88-vdW (solid Co2P), and only the favouring of that solid keeps this from counting. How much of it would form wasn't calculated. With no Hubbard U, rev-vdW-DF2 forms CoO from its elements with a static energy of -1.58 eV, 32% less in size than r²SCAN+rVV10's -2.33, so it may miss an oxide. Growth counts as self-limited at 500 to 575 °C in rev-vdW-DF2; 650 °C in r²SCAN+rVV10, though it's unlimited at a lower temperature. Only thresholds tell the two apart, so it may still rise in step with the dose."}], "agreement": {"margin": 25.0, "all methods but RPBE": {"on_each_member's_sign": {"agree": 10, "disagree": 0}, "on_each_pair's_order": {"agree": 18, "disagree": 1, "too_close_to_tell": 25}}, "all methods": {"on_each_member's_sign": {"agree": 10, "disagree": 0}, "on_each_pair's_order": {"agree": 17, "disagree": 3, "too_close_to_tell": 25}}, "optB88-vdW against rev-vdW-DF2": {"on_each_member's_sign": {"agree": 9, "disagree": 0}, "on_each_pair's_order": {"agree": 17, "disagree": 0, "too_close_to_tell": 19}, "mean_difference": 22.2, "mean_absolute_difference_as_percent_of_the_mean_size": 4.2, "mean_absolute_difference_in_changes_between_members_as_percent_of_their_mean_size": 33.3}, "r²SCAN+rVV10 against rev-vdW-DF2": {"on_each_member's_sign": {"agree": 9, "disagree": 0}, "on_each_pair's_order": {"agree": 15, "disagree": 1, "too_close_to_tell": 20}, "mean_difference": 30.6, "mean_absolute_difference_as_percent_of_the_mean_size": 12.3, "mean_absolute_difference_in_changes_between_members_as_percent_of_their_mean_size": 56.9}, "RPBE against rev-vdW-DF2": {"on_each_member's_sign": {"agree": 4, "disagree": 0}, "on_each_pair's_order": {"agree": 3, "disagree": 2, "too_close_to_tell": 1}, "mean_difference": -25.0, "mean_absolute_difference_as_percent_of_the_mean_size": 30.5, "mean_absolute_difference_in_changes_between_members_as_percent_of_their_mean_size": 102.9}}}, {"quantity": "the lowest temperature at which the precursor by itself goes on depositing its metal, or a carbide, nitride, oxide or phosphide of it, in K", "methods_and_checks": ["Our own mean-field simulations of thermal ALD on one face of the film, every 25 °C from 50 to 650 °C, with rate constants from plane-wave DFT: rev-vdW-DF2's structures and vibrations, and each functional's single points. Doses are 10 Pa of the precursor for 2 s and 100 Pa of each co-reactant for 10 s. optB88-vdW is close kin to rev-vdW-DF2, and RPBE has no dispersion, which can give a molecule a false barrier to landing. The model has only the film's own surface and buries free carbon only where a quantity says so, so it can miss the decomposition that ends a real window. It assumes that by-products never return, so that an uphill cycle can run, that a dose of Si or B limits itself, and that just one layer of a compound film can react in a cycle, and mixes freely. It also assumes that H and a co-reactant's own species don't crowd the precursor's, though in DFT's layers they do. Many windows rest on that, so a note gives rev-vdW-DF2's value with shared crowding where it differs. Each cycle has its own list of steps, whose choice can change a carbon-bearing precursor's growth hundreds of times, and decide whether there is any. A full layer can jam, since a step's products need their whole size in it, which can give a false lack of growth. Growth can be very sensitive to those sizes: making one residue 7% smaller cut one cycle's a hundredfold, and giving fragments that differ only in H their own sizes, in place of one, moved some onsets by over 200 K, in several functionals alike. Growth counts as the film's where it's near its composition, the precursor doesn't go on depositing with its residues, and no one foreign solid stays favoured, with over one atom a nm² of its foreign elements on the face, through all the doses (in unlimited growth, the precursor's) of the last cycle, or of most of the last ones where they swing. One usually is after some dose, so a real film may be impure. Growth doesn't count as self-limited where a longer dose of the precursor, or of a co-reactant with Al or Zn, was found to raise the deposit steeply, to several layers. All four functionals put every checked deposition from a halide, a carbonyl or RuO4 too far uphill, by about half of its enthalpy's mean size, so a lack of growth, or etching, may be false even where they agree. This model missed our pass mark against published processes (70% of each outcome right, and temperatures within 50 K, better than guessing their median and 75% in order). So did an earlier version, whose cases guided its changes. It ran at its own doses, on flat faces, and is fitted to no case, but wasn't built blind to any. Growth counted, self-limited or not, at any temperature that the paper tried, unless one foreign solid stayed favoured. The figures are rev-vdW-DF2's. Its new cases are too few for a pass. Of 6 processes that grew the metal, it grew it in 3, but all of those are just old cases with one more dose. In 6 that grew an oxide or a nitride, it grew no metal, but nothing else either. For 7 precursors, its temperatures of decomposition were a mean 219 K from the published ones (42% of the absolute temperature; +162 K with its sign), or 120 K (23%; +40 K) if their carbon can become graphite, against 85 K for guessing their median. Many of the published ones are only upper bounds, and one is disputed. On the old cases, which are no test of the changes, it grew the metal in 19 of the 24 that did (RPBE in 4, and rev-vdW-DF2 in 2 if every adsorbate crowds every other), and wrongly in 3 of the 11 that didn't. It was off by 78 K (16%; +58 K) in 18 lowest reported temperatures of growth, against 47 K for guessing, and by 267 K (50%; +255 K) in 8 of decomposition, or 126 K (24%; +37 K) with graphite, against 86 K. Temperatures outside 50 to 650 °C count as those ends, and without graphite 9 of the 15 precursors didn't decompose below 650 °C. Most of the processes that grew the metal burn the ligands of Ru, Rh or Ir, and none confirms the model's growth from a chloride, or of a silicide or an aluminide. The model also missed our pass mark on published processes for Co, Cu, Ni, Pt, W and four nitrides, with no silicide or aluminide among them. They were listed beforehand, but the model was then changed after runs on closely related cycles, and a few weren't calculated. In rev-vdW-DF2 it grew the metal in 13 of 15 that did (7 if every adsorbate crowds every other, and 4 in RPBE), though two of those were only a Cu precursor's own decomposition. The count stayed at 13 until more of nitrogen's steps were added, which made it 14, but that came after these results had been seen, so the gain is no test. It grew the metal in just 2 of 12 more that had been set aside as poorer tests. It grew a conducting nitride in 2 of 10 that did, and only from 450 °C. Of 28 that gave an oxide, another nitride or nothing, it wrongly grew the conductor in 11 (4 with that crowding), and nothing in 14. With O₂ or O₃ as the only co-reactant, all 12 processes of Co, Cu, Ni and W really gave oxides, but it gave the metal in 7. It was off by a mean 122 K (23% of the absolute temperature; +89 K with its sign) in 11 lowest reported temperatures of growth, most of all on the nitrides, against 79 K for guessing their median. In 11 temperatures of decomposition, many only bounds and none on Cu or Ni, it was off by 264 K (51%; +264 K), or 135 K (26%; +84 K) with graphite, against 66 K. Those figures count as 650 °C the 2 that didn't grow below that, and the 7 that didn't decompose (1 with graphite)."], "members": [{"member": "Co(CH2CHCH2)(CO)3", "note": "No temperature can be given in rev-vdW-DF2, optB88-vdW and RPBE. With shared crowding, 748 K. With no Hubbard U, rev-vdW-DF2 forms CoO from its elements with a static energy of -1.58 eV, 32% less in size than r²SCAN+rVV10's -2.33, so it may miss an oxide. The precursor's carbon has no sink in the model's main runs, so any that stays shuts the face, and limits the growth by assumption. A lack of deposition by the precursor alone, or a window's upper end, is therefore no sign that it's stable. In the other limit, if its carbon can also become graphite with no barrier, which may be too easy, the precursor alone first goes on depositing at 100 °C in rev-vdW-DF2. Only bare C atoms and chains become graphite, so any other fragments can jam the face, and delay that by over 100 K. Near or below the simulated amounts of C*, DFT's layers rebuild the face or react, so their saturation is unsure, and a real face may go on reacting."}, {"member": "Co(CO)3(NO)", "note": "No temperature can be given in RPBE. With no Hubbard U, rev-vdW-DF2 forms CoO from its elements with a static energy of -1.58 eV, 32% less in size than r²SCAN+rVV10's -2.33, so it may miss an oxide. At 150 °C in r²SCAN+rVV10; 300 to 350 °C in RPBE the deposit rises in step with the precursor's dose, though the precursor alone deposits almost nothing. That run has only the shared steps, and may crowd the precursor's own O, N or Si differently, so either result may be false. The precursor's carbon has no sink in the model's main runs, so any that stays shuts the face, and limits the growth by assumption. A lack of deposition by the precursor alone, or a window's upper end, is therefore no sign that it's stable. In the other limit, if its carbon can also become graphite with no barrier, which may be too easy, the precursor alone first goes on depositing at 225 °C in rev-vdW-DF2. Only bare C atoms and chains become graphite, so any other fragments can jam the face, and delay that by over 100 K.", "rev-vdW-DF2": 498.0, "r²SCAN+rVV10": 448.0, "optB88-vdW": 498.0}, {"member": "Co(EtCp)2", "note": "No temperature can be given in rev-vdW-DF2, r²SCAN+rVV10, optB88-vdW and RPBE. The precursor's carbon has no sink in the model's main runs, so any that stays shuts the face, and limits the growth by assumption. A lack of deposition by the precursor alone, or a window's upper end, is therefore no sign that it's stable. In the other limit, if its carbon can also become graphite with no barrier, which may be too easy, the precursor alone first goes on depositing at 200 °C in rev-vdW-DF2. Only bare C atoms and chains become graphite, so any other fragments can jam the face, and delay that by over 100 K. Near or below the simulated amounts of C*, DFT's layers rebuild the face or react, so their saturation is unsure, and a real face may go on reacting."}, {"member": "Co(Me-amd)2", "note": "No temperature can be given in rev-vdW-DF2, r²SCAN+rVV10, optB88-vdW and RPBE. The precursor's carbon has no sink in the model's main runs, so any that stays shuts the face, and limits the growth by assumption. A lack of deposition by the precursor alone, or a window's upper end, is therefore no sign that it's stable. In the other limit, if its carbon can also become graphite with no barrier, which may be too easy, the precursor alone first goes on depositing at 250 °C in rev-vdW-DF2. Only bare C atoms and chains become graphite, so any other fragments can jam the face, and delay that by over 100 K. Each functional takes free Co(Me-amd)2 at its own lowest spin, with 1 unpaired electron in rev-vdW-DF2, but 3 in r²SCAN+rVV10. On the face they all began from rev-vdW-DF2's spin, so one that favours another may bind it too weakly, by up to several tenths of an eV. Near or below the simulated amounts of C*, DFT's layers rebuild the face or react, so their saturation is unsure, and a real face may go on reacting."}, {"member": "Co(acac)2", "note": "No temperature can be given in rev-vdW-DF2, r²SCAN+rVV10, optB88-vdW and RPBE. With no Hubbard U, rev-vdW-DF2 forms CoO from its elements with a static energy of -1.58 eV, 32% less in size than r²SCAN+rVV10's -2.33, so it may miss an oxide. The precursor's carbon has no sink in the model's main runs, so any that stays shuts the face, and limits the growth by assumption. A lack of deposition by the precursor alone, or a window's upper end, is therefore no sign that it's stable. In the other limit, if its carbon can also become graphite with no barrier, which may be too easy, the precursor alone first goes on depositing at 150 °C in rev-vdW-DF2. Only bare C atoms and chains become graphite, so any other fragments can jam the face, and delay that by over 100 K. Each functional takes free Co(acac)2 at its own lowest spin, with 1 unpaired electron in rev-vdW-DF2, but 3 in r²SCAN+rVV10. On the face they all began from rev-vdW-DF2's spin, so one that favours another may bind it too weakly, by up to several tenths of an eV. Near or below the simulated amounts of C*, DFT's layers rebuild the face or react, so their saturation is unsure, and a real face may go on reacting."}, {"member": "Co(acac)3", "note": "No temperature can be given in rev-vdW-DF2, r²SCAN+rVV10, optB88-vdW and RPBE. With no Hubbard U, rev-vdW-DF2 forms CoO from its elements with a static energy of -1.58 eV, 32% less in size than r²SCAN+rVV10's -2.33, so it may miss an oxide. As the precursor lands, a ligand already lets go of much of its hold on the metal, so its binding includes that, and its first barriers aren't those of the whole molecule. Whether a search finds such a form is partly chance, and can make similar precursors' binding differ by over 2 eV. The precursor's carbon has no sink in the model's main runs, so any that stays shuts the face, and limits the growth by assumption. A lack of deposition by the precursor alone, or a window's upper end, is therefore no sign that it's stable. In the other limit, if its carbon can also become graphite with no barrier, which may be too easy, the precursor alone first goes on depositing at 175 °C in rev-vdW-DF2. Only bare C atoms and chains become graphite, so any other fragments can jam the face, and delay that by over 100 K. Near or below the simulated amounts of C*, DFT's layers rebuild the face or react, so their saturation is unsure, and a real face may go on reacting."}, {"member": "Co(iPr-amd)2", "note": "No temperature can be given in rev-vdW-DF2, r²SCAN+rVV10, optB88-vdW and RPBE. As the precursor lands, a ligand already lets go of much of its hold on the metal, so its binding includes that, and its first barriers aren't those of the whole molecule. Whether a search finds such a form is partly chance, and can make similar precursors' binding differ by over 2 eV. The precursor's carbon has no sink in the model's main runs, so any that stays shuts the face, and limits the growth by assumption. A lack of deposition by the precursor alone, or a window's upper end, is therefore no sign that it's stable. In the other limit, if its carbon can also become graphite with no barrier, which may be too easy, the precursor alone first goes on depositing at 375 °C in rev-vdW-DF2. Only bare C atoms and chains become graphite, so any other fragments can jam the face, and delay that by over 100 K. Each functional takes free Co(iPr-amd)2 at its own lowest spin, with 1 unpaired electron in rev-vdW-DF2, but 3 in r²SCAN+rVV10 and 3 in RPBE. On the face they all began from rev-vdW-DF2's spin, so one that favours another may bind it too weakly, by up to several tenths of an eV. Near or below the simulated amounts of C*, DFT's layers rebuild the face or react, so their saturation is unsure, and a real face may go on reacting."}, {"member": "Co(tmeda)Cl2", "note": "No temperature can be given in rev-vdW-DF2, r²SCAN+rVV10, optB88-vdW and RPBE. The precursor's carbon has no sink in the model's main runs, so any that stays shuts the face, and limits the growth by assumption. A lack of deposition by the precursor alone, or a window's upper end, is therefore no sign that it's stable. In the other limit, if its carbon can also become graphite with no barrier, which may be too easy, the precursor alone still stops up to 650 °C in rev-vdW-DF2. Other residues, or fragments that don't reach bare C, can still shut the face, so that is no sign of stability either."}, {"member": "Co2(CO)8", "note": "Perhaps lower in rev-vdW-DF2, r²SCAN+rVV10, optB88-vdW and RPBE. With no Hubbard U, rev-vdW-DF2 forms CoO from its elements with a static energy of -1.58 eV, 32% less in size than r²SCAN+rVV10's -2.33, so it may miss an oxide. The precursor's carbon has no sink in the model's main runs, so any that stays shuts the face, and limits the growth by assumption. A lack of deposition by the precursor alone, or a window's upper end, is therefore no sign that it's stable. In the other limit, if its carbon can also become graphite with no barrier, which may be too easy, the precursor alone first goes on depositing at 50 °C in rev-vdW-DF2. Only bare C atoms and chains become graphite, so any other fragments can jam the face, and delay that by over 100 K.", "rev-vdW-DF2": 323.0, "r²SCAN+rVV10": 323.0, "optB88-vdW": 323.0, "RPBE": 323.0}, {"member": "CoCl2", "note": "None up to 923 K in r²SCAN+rVV10 and RPBE. For this halide the functionals may err downhill. rev-vdW-DF2's enthalpy of 1/2 [CoCl2]2(g) → Co(s) + Cl2(g) at 25 °C is 0.99 eV, 40% under ωB97M-V's 1.66 (which uses the metal's measured sublimation), and optB88-vdW's is near it. So their growth, above all by the precursor alone, may be false or begin too cold. In rev-vdW-DF2 CoCl2's dose is over 10,000 times its vapour pressure at 50 to 225 °C, so it would probably just condense there. The model doesn't let it, so any growth there may be false.", "rev-vdW-DF2": 573.0, "optB88-vdW": 623.0}, {"member": "CoCp(CO)2", "note": "No temperature can be given in rev-vdW-DF2, r²SCAN+rVV10, optB88-vdW and RPBE. With no Hubbard U, rev-vdW-DF2 forms CoO from its elements with a static energy of -1.58 eV, 32% less in size than r²SCAN+rVV10's -2.33, so it may miss an oxide. The precursor's carbon has no sink in the model's main runs, so any that stays shuts the face, and limits the growth by assumption. A lack of deposition by the precursor alone, or a window's upper end, is therefore no sign that it's stable. In the other limit, if its carbon can also become graphite with no barrier, which may be too easy, the precursor alone first goes on depositing at 225 °C in rev-vdW-DF2. Only bare C atoms and chains become graphite, so any other fragments can jam the face, and delay that by over 100 K."}, {"member": "CoCp2", "note": "No temperature can be given in rev-vdW-DF2, r²SCAN+rVV10, optB88-vdW and RPBE. The precursor's carbon has no sink in the model's main runs, so any that stays shuts the face, and limits the growth by assumption. A lack of deposition by the precursor alone, or a window's upper end, is therefore no sign that it's stable. In the other limit, if its carbon can also become graphite with no barrier, which may be too easy, the precursor alone first goes on depositing at 200 °C in rev-vdW-DF2. Only bare C atoms and chains become graphite, so any other fragments can jam the face, and delay that by over 100 K."}, {"member": "CoH(PF3)4", "note": "None up to 923 K in RPBE. Perhaps lower in optB88-vdW.", "rev-vdW-DF2": 348.0, "r²SCAN+rVV10": 573.0, "optB88-vdW": 323.0}]}, {"quantity": "the lowest temperature at which one dose of the precursor by itself leaves a C atom a nm² in broken ligands, in K", "methods_and_checks": ["Our own mean-field simulations of thermal ALD on one face of the film, every 25 °C from 50 to 650 °C, with rate constants from plane-wave DFT: rev-vdW-DF2's structures and vibrations, and each functional's single points. Doses are 10 Pa of the precursor for 2 s and 100 Pa of each co-reactant for 10 s. optB88-vdW is close kin to rev-vdW-DF2, and RPBE has no dispersion, which can give a molecule a false barrier to landing. The model has only the film's own surface and buries free carbon only where a quantity says so, so it can miss the decomposition that ends a real window. It assumes that by-products never return, so that an uphill cycle can run, that a dose of Si or B limits itself, and that just one layer of a compound film can react in a cycle, and mixes freely. It also assumes that H and a co-reactant's own species don't crowd the precursor's, though in DFT's layers they do. Many windows rest on that, so a note gives rev-vdW-DF2's value with shared crowding where it differs. Each cycle has its own list of steps, whose choice can change a carbon-bearing precursor's growth hundreds of times, and decide whether there is any. A full layer can jam, since a step's products need their whole size in it, which can give a false lack of growth. Growth can be very sensitive to those sizes: making one residue 7% smaller cut one cycle's a hundredfold, and giving fragments that differ only in H their own sizes, in place of one, moved some onsets by over 200 K, in several functionals alike. Growth counts as the film's where it's near its composition, the precursor doesn't go on depositing with its residues, and no one foreign solid stays favoured, with over one atom a nm² of its foreign elements on the face, through all the doses (in unlimited growth, the precursor's) of the last cycle, or of most of the last ones where they swing. One usually is after some dose, so a real film may be impure. Growth doesn't count as self-limited where a longer dose of the precursor, or of a co-reactant with Al or Zn, was found to raise the deposit steeply, to several layers. All four functionals put every checked deposition from a halide, a carbonyl or RuO4 too far uphill, by about half of its enthalpy's mean size, so a lack of growth, or etching, may be false even where they agree. This model missed our pass mark against published processes (70% of each outcome right, and temperatures within 50 K, better than guessing their median and 75% in order). So did an earlier version, whose cases guided its changes. It ran at its own doses, on flat faces, and is fitted to no case, but wasn't built blind to any. Growth counted, self-limited or not, at any temperature that the paper tried, unless one foreign solid stayed favoured. The figures are rev-vdW-DF2's. Its new cases are too few for a pass. Of 6 processes that grew the metal, it grew it in 3, but all of those are just old cases with one more dose. In 6 that grew an oxide or a nitride, it grew no metal, but nothing else either. For 7 precursors, its temperatures of decomposition were a mean 219 K from the published ones (42% of the absolute temperature; +162 K with its sign), or 120 K (23%; +40 K) if their carbon can become graphite, against 85 K for guessing their median. Many of the published ones are only upper bounds, and one is disputed. On the old cases, which are no test of the changes, it grew the metal in 19 of the 24 that did (RPBE in 4, and rev-vdW-DF2 in 2 if every adsorbate crowds every other), and wrongly in 3 of the 11 that didn't. It was off by 78 K (16%; +58 K) in 18 lowest reported temperatures of growth, against 47 K for guessing, and by 267 K (50%; +255 K) in 8 of decomposition, or 126 K (24%; +37 K) with graphite, against 86 K. Temperatures outside 50 to 650 °C count as those ends, and without graphite 9 of the 15 precursors didn't decompose below 650 °C. Most of the processes that grew the metal burn the ligands of Ru, Rh or Ir, and none confirms the model's growth from a chloride, or of a silicide or an aluminide. The model also missed our pass mark on published processes for Co, Cu, Ni, Pt, W and four nitrides, with no silicide or aluminide among them. They were listed beforehand, but the model was then changed after runs on closely related cycles, and a few weren't calculated. In rev-vdW-DF2 it grew the metal in 13 of 15 that did (7 if every adsorbate crowds every other, and 4 in RPBE), though two of those were only a Cu precursor's own decomposition. The count stayed at 13 until more of nitrogen's steps were added, which made it 14, but that came after these results had been seen, so the gain is no test. It grew the metal in just 2 of 12 more that had been set aside as poorer tests. It grew a conducting nitride in 2 of 10 that did, and only from 450 °C. Of 28 that gave an oxide, another nitride or nothing, it wrongly grew the conductor in 11 (4 with that crowding), and nothing in 14. With O₂ or O₃ as the only co-reactant, all 12 processes of Co, Cu, Ni and W really gave oxides, but it gave the metal in 7. It was off by a mean 122 K (23% of the absolute temperature; +89 K with its sign) in 11 lowest reported temperatures of growth, most of all on the nitrides, against 79 K for guessing their median. In 11 temperatures of decomposition, many only bounds and none on Cu or Ni, it was off by 264 K (51%; +264 K), or 135 K (26%; +84 K) with graphite, against 66 K. Those figures count as 650 °C the 2 that didn't grow below that, and the 7 that didn't decompose (1 with graphite)."], "members": [{"member": "Co(CH2CHCH2)(CO)3", "note": "Perhaps lower in rev-vdW-DF2, r²SCAN+rVV10, optB88-vdW and RPBE. With no Hubbard U, rev-vdW-DF2 forms CoO from its elements with a static energy of -1.58 eV, 32% less in size than r²SCAN+rVV10's -2.33, so it may miss an oxide. The precursor's carbon has no sink in the model's main runs, so any that stays shuts the face, and limits the growth by assumption. A lack of deposition by the precursor alone, or a window's upper end, is therefore no sign that it's stable. In the other limit, if its carbon can also become graphite with no barrier, which may be too easy, the precursor alone first goes on depositing at 100 °C in rev-vdW-DF2. Only bare C atoms and chains become graphite, so any other fragments can jam the face, and delay that by over 100 K. Near or below the simulated amounts of C*, DFT's layers rebuild the face or react, so their saturation is unsure, and a real face may go on reacting.", "rev-vdW-DF2": 323.0, "r²SCAN+rVV10": 323.0, "optB88-vdW": 323.0, "RPBE": 323.0}, {"member": "Co(CO)3(NO)", "note": "None up to 923 K in rev-vdW-DF2, r²SCAN+rVV10, optB88-vdW and RPBE. In optB88-vdW it may lie at a temperature above 673 K whose equations couldn't be integrated. With no Hubbard U, rev-vdW-DF2 forms CoO from its elements with a static energy of -1.58 eV, 32% less in size than r²SCAN+rVV10's -2.33, so it may miss an oxide. At 150 °C in r²SCAN+rVV10; 300 to 350 °C in RPBE the deposit rises in step with the precursor's dose, though the precursor alone deposits almost nothing. That run has only the shared steps, and may crowd the precursor's own O, N or Si differently, so either result may be false. The precursor's carbon has no sink in the model's main runs, so any that stays shuts the face, and limits the growth by assumption. A lack of deposition by the precursor alone, or a window's upper end, is therefore no sign that it's stable. In the other limit, if its carbon can also become graphite with no barrier, which may be too easy, the precursor alone first goes on depositing at 225 °C in rev-vdW-DF2. Only bare C atoms and chains become graphite, so any other fragments can jam the face, and delay that by over 100 K."}, {"member": "Co(EtCp)2", "note": "None up to 923 K in RPBE. Perhaps lower in rev-vdW-DF2, r²SCAN+rVV10 and optB88-vdW. The precursor's carbon has no sink in the model's main runs, so any that stays shuts the face, and limits the growth by assumption. A lack of deposition by the precursor alone, or a window's upper end, is therefore no sign that it's stable. In the other limit, if its carbon can also become graphite with no barrier, which may be too easy, the precursor alone first goes on depositing at 200 °C in rev-vdW-DF2. Only bare C atoms and chains become graphite, so any other fragments can jam the face, and delay that by over 100 K. Near or below the simulated amounts of C*, DFT's layers rebuild the face or react, so their saturation is unsure, and a real face may go on reacting.", "rev-vdW-DF2": 323.0, "r²SCAN+rVV10": 323.0, "optB88-vdW": 323.0}, {"member": "Co(Me-amd)2", "note": "None up to 923 K in RPBE. Perhaps lower in rev-vdW-DF2, r²SCAN+rVV10 and optB88-vdW. The precursor's carbon has no sink in the model's main runs, so any that stays shuts the face, and limits the growth by assumption. A lack of deposition by the precursor alone, or a window's upper end, is therefore no sign that it's stable. In the other limit, if its carbon can also become graphite with no barrier, which may be too easy, the precursor alone first goes on depositing at 250 °C in rev-vdW-DF2. Only bare C atoms and chains become graphite, so any other fragments can jam the face, and delay that by over 100 K. Each functional takes free Co(Me-amd)2 at its own lowest spin, with 1 unpaired electron in rev-vdW-DF2, but 3 in r²SCAN+rVV10. On the face they all began from rev-vdW-DF2's spin, so one that favours another may bind it too weakly, by up to several tenths of an eV. Near or below the simulated amounts of C*, DFT's layers rebuild the face or react, so their saturation is unsure, and a real face may go on reacting.", "rev-vdW-DF2": 323.0, "r²SCAN+rVV10": 323.0, "optB88-vdW": 323.0}, {"member": "Co(acac)2", "note": "None up to 923 K in RPBE. Perhaps lower in rev-vdW-DF2, r²SCAN+rVV10 and optB88-vdW. With no Hubbard U, rev-vdW-DF2 forms CoO from its elements with a static energy of -1.58 eV, 32% less in size than r²SCAN+rVV10's -2.33, so it may miss an oxide. The precursor's carbon has no sink in the model's main runs, so any that stays shuts the face, and limits the growth by assumption. A lack of deposition by the precursor alone, or a window's upper end, is therefore no sign that it's stable. In the other limit, if its carbon can also become graphite with no barrier, which may be too easy, the precursor alone first goes on depositing at 150 °C in rev-vdW-DF2. Only bare C atoms and chains become graphite, so any other fragments can jam the face, and delay that by over 100 K. Each functional takes free Co(acac)2 at its own lowest spin, with 1 unpaired electron in rev-vdW-DF2, but 3 in r²SCAN+rVV10. On the face they all began from rev-vdW-DF2's spin, so one that favours another may bind it too weakly, by up to several tenths of an eV. Near or below the simulated amounts of C*, DFT's layers rebuild the face or react, so their saturation is unsure, and a real face may go on reacting.", "rev-vdW-DF2": 323.0, "r²SCAN+rVV10": 323.0, "optB88-vdW": 323.0}, {"member": "Co(acac)3", "note": "None up to 923 K in RPBE. Perhaps lower in rev-vdW-DF2, r²SCAN+rVV10 and optB88-vdW. With no Hubbard U, rev-vdW-DF2 forms CoO from its elements with a static energy of -1.58 eV, 32% less in size than r²SCAN+rVV10's -2.33, so it may miss an oxide. As the precursor lands, a ligand already lets go of much of its hold on the metal, so its binding includes that, and its first barriers aren't those of the whole molecule. Whether a search finds such a form is partly chance, and can make similar precursors' binding differ by over 2 eV. The precursor's carbon has no sink in the model's main runs, so any that stays shuts the face, and limits the growth by assumption. A lack of deposition by the precursor alone, or a window's upper end, is therefore no sign that it's stable. In the other limit, if its carbon can also become graphite with no barrier, which may be too easy, the precursor alone first goes on depositing at 175 °C in rev-vdW-DF2. Only bare C atoms and chains become graphite, so any other fragments can jam the face, and delay that by over 100 K. Near or below the simulated amounts of C*, DFT's layers rebuild the face or react, so their saturation is unsure, and a real face may go on reacting.", "rev-vdW-DF2": 323.0, "r²SCAN+rVV10": 323.0, "optB88-vdW": 323.0}, {"member": "Co(iPr-amd)2", "note": "None up to 923 K in RPBE. Perhaps lower in rev-vdW-DF2, r²SCAN+rVV10 and optB88-vdW. As the precursor lands, a ligand already lets go of much of its hold on the metal, so its binding includes that, and its first barriers aren't those of the whole molecule. Whether a search finds such a form is partly chance, and can make similar precursors' binding differ by over 2 eV. The precursor's carbon has no sink in the model's main runs, so any that stays shuts the face, and limits the growth by assumption. A lack of deposition by the precursor alone, or a window's upper end, is therefore no sign that it's stable. In the other limit, if its carbon can also become graphite with no barrier, which may be too easy, the precursor alone first goes on depositing at 375 °C in rev-vdW-DF2. Only bare C atoms and chains become graphite, so any other fragments can jam the face, and delay that by over 100 K. Each functional takes free Co(iPr-amd)2 at its own lowest spin, with 1 unpaired electron in rev-vdW-DF2, but 3 in r²SCAN+rVV10 and 3 in RPBE. On the face they all began from rev-vdW-DF2's spin, so one that favours another may bind it too weakly, by up to several tenths of an eV. Near or below the simulated amounts of C*, DFT's layers rebuild the face or react, so their saturation is unsure, and a real face may go on reacting.", "rev-vdW-DF2": 323.0, "r²SCAN+rVV10": 323.0, "optB88-vdW": 323.0}, {"member": "Co(tmeda)Cl2", "note": "None up to 923 K in RPBE. The precursor's carbon has no sink in the model's main runs, so any that stays shuts the face, and limits the growth by assumption. A lack of deposition by the precursor alone, or a window's upper end, is therefore no sign that it's stable. In the other limit, if its carbon can also become graphite with no barrier, which may be too easy, the precursor alone still stops up to 650 °C in rev-vdW-DF2. Other residues, or fragments that don't reach bare C, can still shut the face, so that is no sign of stability either.", "r²SCAN+rVV10": 498.0}, {"member": "Co2(CO)8", "note": "None up to 923 K in rev-vdW-DF2, r²SCAN+rVV10, optB88-vdW and RPBE. With no Hubbard U, rev-vdW-DF2 forms CoO from its elements with a static energy of -1.58 eV, 32% less in size than r²SCAN+rVV10's -2.33, so it may miss an oxide. The precursor's carbon has no sink in the model's main runs, so any that stays shuts the face, and limits the growth by assumption. A lack of deposition by the precursor alone, or a window's upper end, is therefore no sign that it's stable. In the other limit, if its carbon can also become graphite with no barrier, which may be too easy, the precursor alone first goes on depositing at 50 °C in rev-vdW-DF2. Only bare C atoms and chains become graphite, so any other fragments can jam the face, and delay that by over 100 K."}, {"member": "CoCp(CO)2", "note": "Perhaps lower in rev-vdW-DF2, r²SCAN+rVV10 and optB88-vdW. With no Hubbard U, rev-vdW-DF2 forms CoO from its elements with a static energy of -1.58 eV, 32% less in size than r²SCAN+rVV10's -2.33, so it may miss an oxide. The precursor's carbon has no sink in the model's main runs, so any that stays shuts the face, and limits the growth by assumption. A lack of deposition by the precursor alone, or a window's upper end, is therefore no sign that it's stable. In the other limit, if its carbon can also become graphite with no barrier, which may be too easy, the precursor alone first goes on depositing at 225 °C in rev-vdW-DF2. Only bare C atoms and chains become graphite, so any other fragments can jam the face, and delay that by over 100 K.", "rev-vdW-DF2": 323.0, "r²SCAN+rVV10": 323.0, "optB88-vdW": 323.0, "RPBE": 423.0}, {"member": "CoCp2", "note": "None up to 923 K in RPBE. Perhaps lower in rev-vdW-DF2, r²SCAN+rVV10 and optB88-vdW. The precursor's carbon has no sink in the model's main runs, so any that stays shuts the face, and limits the growth by assumption. A lack of deposition by the precursor alone, or a window's upper end, is therefore no sign that it's stable. In the other limit, if its carbon can also become graphite with no barrier, which may be too easy, the precursor alone first goes on depositing at 200 °C in rev-vdW-DF2. Only bare C atoms and chains become graphite, so any other fragments can jam the face, and delay that by over 100 K.", "rev-vdW-DF2": 323.0, "r²SCAN+rVV10": 323.0, "optB88-vdW": 323.0}]}, {"quantity": "the lowest temperature at which the precursor by itself goes on depositing if its carbon can also become graphite with no barrier, in K", "methods_and_checks": ["Our own mean-field simulations of thermal ALD on one face of the film, every 25 °C from 50 to 650 °C, with rate constants from plane-wave DFT: rev-vdW-DF2's structures and vibrations, and each functional's single points. Doses are 10 Pa of the precursor for 2 s and 100 Pa of each co-reactant for 10 s. optB88-vdW is close kin to rev-vdW-DF2, and RPBE has no dispersion, which can give a molecule a false barrier to landing. The model has only the film's own surface and buries free carbon only where a quantity says so, so it can miss the decomposition that ends a real window. It assumes that by-products never return, so that an uphill cycle can run, that a dose of Si or B limits itself, and that just one layer of a compound film can react in a cycle, and mixes freely. It also assumes that H and a co-reactant's own species don't crowd the precursor's, though in DFT's layers they do. Many windows rest on that, so a note gives rev-vdW-DF2's value with shared crowding where it differs. Each cycle has its own list of steps, whose choice can change a carbon-bearing precursor's growth hundreds of times, and decide whether there is any. A full layer can jam, since a step's products need their whole size in it, which can give a false lack of growth. Growth can be very sensitive to those sizes: making one residue 7% smaller cut one cycle's a hundredfold, and giving fragments that differ only in H their own sizes, in place of one, moved some onsets by over 200 K, in several functionals alike. Growth counts as the film's where it's near its composition, the precursor doesn't go on depositing with its residues, and no one foreign solid stays favoured, with over one atom a nm² of its foreign elements on the face, through all the doses (in unlimited growth, the precursor's) of the last cycle, or of most of the last ones where they swing. One usually is after some dose, so a real film may be impure. Growth doesn't count as self-limited where a longer dose of the precursor, or of a co-reactant with Al or Zn, was found to raise the deposit steeply, to several layers. All four functionals put every checked deposition from a halide, a carbonyl or RuO4 too far uphill, by about half of its enthalpy's mean size, so a lack of growth, or etching, may be false even where they agree. This model missed our pass mark against published processes (70% of each outcome right, and temperatures within 50 K, better than guessing their median and 75% in order). So did an earlier version, whose cases guided its changes. It ran at its own doses, on flat faces, and is fitted to no case, but wasn't built blind to any. Growth counted, self-limited or not, at any temperature that the paper tried, unless one foreign solid stayed favoured. The figures are rev-vdW-DF2's. Its new cases are too few for a pass. Of 6 processes that grew the metal, it grew it in 3, but all of those are just old cases with one more dose. In 6 that grew an oxide or a nitride, it grew no metal, but nothing else either. For 7 precursors, its temperatures of decomposition were a mean 219 K from the published ones (42% of the absolute temperature; +162 K with its sign), or 120 K (23%; +40 K) if their carbon can become graphite, against 85 K for guessing their median. Many of the published ones are only upper bounds, and one is disputed. On the old cases, which are no test of the changes, it grew the metal in 19 of the 24 that did (RPBE in 4, and rev-vdW-DF2 in 2 if every adsorbate crowds every other), and wrongly in 3 of the 11 that didn't. It was off by 78 K (16%; +58 K) in 18 lowest reported temperatures of growth, against 47 K for guessing, and by 267 K (50%; +255 K) in 8 of decomposition, or 126 K (24%; +37 K) with graphite, against 86 K. Temperatures outside 50 to 650 °C count as those ends, and without graphite 9 of the 15 precursors didn't decompose below 650 °C. Most of the processes that grew the metal burn the ligands of Ru, Rh or Ir, and none confirms the model's growth from a chloride, or of a silicide or an aluminide. The model also missed our pass mark on published processes for Co, Cu, Ni, Pt, W and four nitrides, with no silicide or aluminide among them. They were listed beforehand, but the model was then changed after runs on closely related cycles, and a few weren't calculated. In rev-vdW-DF2 it grew the metal in 13 of 15 that did (7 if every adsorbate crowds every other, and 4 in RPBE), though two of those were only a Cu precursor's own decomposition. The count stayed at 13 until more of nitrogen's steps were added, which made it 14, but that came after these results had been seen, so the gain is no test. It grew the metal in just 2 of 12 more that had been set aside as poorer tests. It grew a conducting nitride in 2 of 10 that did, and only from 450 °C. Of 28 that gave an oxide, another nitride or nothing, it wrongly grew the conductor in 11 (4 with that crowding), and nothing in 14. With O₂ or O₃ as the only co-reactant, all 12 processes of Co, Cu, Ni and W really gave oxides, but it gave the metal in 7. It was off by a mean 122 K (23% of the absolute temperature; +89 K with its sign) in 11 lowest reported temperatures of growth, most of all on the nitrides, against 79 K for guessing their median. In 11 temperatures of decomposition, many only bounds and none on Cu or Ni, it was off by 264 K (51%; +264 K), or 135 K (26%; +84 K) with graphite, against 66 K. Those figures count as 650 °C the 2 that didn't grow below that, and the 7 that didn't decompose (1 with graphite)."], "members": [{"member": "Co(CH2CHCH2)(CO)3", "note": "With shared crowding, 423 K. With no Hubbard U, rev-vdW-DF2 forms CoO from its elements with a static energy of -1.58 eV, 32% less in size than r²SCAN+rVV10's -2.33, so it may miss an oxide. The precursor's carbon has no sink in the model's main runs, so any that stays shuts the face, and limits the growth by assumption. A lack of deposition by the precursor alone, or a window's upper end, is therefore no sign that it's stable. In the other limit, if its carbon can also become graphite with no barrier, which may be too easy, the precursor alone first goes on depositing at 100 °C in rev-vdW-DF2. Only bare C atoms and chains become graphite, so any other fragments can jam the face, and delay that by over 100 K. Near or below the simulated amounts of C*, DFT's layers rebuild the face or react, so their saturation is unsure, and a real face may go on reacting.", "rev-vdW-DF2": 373.0, "r²SCAN+rVV10": 423.0, "optB88-vdW": 398.0, "RPBE": 423.0}, {"member": "Co(CO)3(NO)", "note": "No temperature can be given in RPBE. With no Hubbard U, rev-vdW-DF2 forms CoO from its elements with a static energy of -1.58 eV, 32% less in size than r²SCAN+rVV10's -2.33, so it may miss an oxide. At 150 °C in r²SCAN+rVV10; 300 to 350 °C in RPBE the deposit rises in step with the precursor's dose, though the precursor alone deposits almost nothing. That run has only the shared steps, and may crowd the precursor's own O, N or Si differently, so either result may be false. The precursor's carbon has no sink in the model's main runs, so any that stays shuts the face, and limits the growth by assumption. A lack of deposition by the precursor alone, or a window's upper end, is therefore no sign that it's stable. In the other limit, if its carbon can also become graphite with no barrier, which may be too easy, the precursor alone first goes on depositing at 225 °C in rev-vdW-DF2. Only bare C atoms and chains become graphite, so any other fragments can jam the face, and delay that by over 100 K.", "rev-vdW-DF2": 498.0, "r²SCAN+rVV10": 448.0, "optB88-vdW": 498.0}, {"member": "Co(EtCp)2", "note": "No temperature can be given in RPBE. With shared crowding, 498 K. The precursor's carbon has no sink in the model's main runs, so any that stays shuts the face, and limits the growth by assumption. A lack of deposition by the precursor alone, or a window's upper end, is therefore no sign that it's stable. In the other limit, if its carbon can also become graphite with no barrier, which may be too easy, the precursor alone first goes on depositing at 200 °C in rev-vdW-DF2. Only bare C atoms and chains become graphite, so any other fragments can jam the face, and delay that by over 100 K. Near or below the simulated amounts of C*, DFT's layers rebuild the face or react, so their saturation is unsure, and a real face may go on reacting."}, {"member": "Co(Me-amd)2", "note": "No temperature can be given in RPBE. The precursor's carbon has no sink in the model's main runs, so any that stays shuts the face, and limits the growth by assumption. A lack of deposition by the precursor alone, or a window's upper end, is therefore no sign that it's stable. In the other limit, if its carbon can also become graphite with no barrier, which may be too easy, the precursor alone first goes on depositing at 250 °C in rev-vdW-DF2. Only bare C atoms and chains become graphite, so any other fragments can jam the face, and delay that by over 100 K. Each functional takes free Co(Me-amd)2 at its own lowest spin, with 1 unpaired electron in rev-vdW-DF2, but 3 in r²SCAN+rVV10. On the face they all began from rev-vdW-DF2's spin, so one that favours another may bind it too weakly, by up to several tenths of an eV. Near or below the simulated amounts of C*, DFT's layers rebuild the face or react, so their saturation is unsure, and a real face may go on reacting.", "rev-vdW-DF2": 523.0, "r²SCAN+rVV10": 573.0, "optB88-vdW": 548.0}, {"member": "Co(acac)2", "note": "No temperature can be given in RPBE. With no Hubbard U, rev-vdW-DF2 forms CoO from its elements with a static energy of -1.58 eV, 32% less in size than r²SCAN+rVV10's -2.33, so it may miss an oxide. The precursor's carbon has no sink in the model's main runs, so any that stays shuts the face, and limits the growth by assumption. A lack of deposition by the precursor alone, or a window's upper end, is therefore no sign that it's stable. In the other limit, if its carbon can also become graphite with no barrier, which may be too easy, the precursor alone first goes on depositing at 150 °C in rev-vdW-DF2. Only bare C atoms and chains become graphite, so any other fragments can jam the face, and delay that by over 100 K. Each functional takes free Co(acac)2 at its own lowest spin, with 1 unpaired electron in rev-vdW-DF2, but 3 in r²SCAN+rVV10. On the face they all began from rev-vdW-DF2's spin, so one that favours another may bind it too weakly, by up to several tenths of an eV. Near or below the simulated amounts of C*, DFT's layers rebuild the face or react, so their saturation is unsure, and a real face may go on reacting.", "rev-vdW-DF2": 423.0, "optB88-vdW": 423.0}, {"member": "Co(acac)3", "note": "No temperature can be given in RPBE. With no Hubbard U, rev-vdW-DF2 forms CoO from its elements with a static energy of -1.58 eV, 32% less in size than r²SCAN+rVV10's -2.33, so it may miss an oxide. As the precursor lands, a ligand already lets go of much of its hold on the metal, so its binding includes that, and its first barriers aren't those of the whole molecule. Whether a search finds such a form is partly chance, and can make similar precursors' binding differ by over 2 eV. The precursor's carbon has no sink in the model's main runs, so any that stays shuts the face, and limits the growth by assumption. A lack of deposition by the precursor alone, or a window's upper end, is therefore no sign that it's stable. In the other limit, if its carbon can also become graphite with no barrier, which may be too easy, the precursor alone first goes on depositing at 175 °C in rev-vdW-DF2. Only bare C atoms and chains become graphite, so any other fragments can jam the face, and delay that by over 100 K. Near or below the simulated amounts of C*, DFT's layers rebuild the face or react, so their saturation is unsure, and a real face may go on reacting.", "rev-vdW-DF2": 448.0, "optB88-vdW": 423.0}, {"member": "Co(iPr-amd)2", "note": "No temperature can be given in RPBE. As the precursor lands, a ligand already lets go of much of its hold on the metal, so its binding includes that, and its first barriers aren't those of the whole molecule. Whether a search finds such a form is partly chance, and can make similar precursors' binding differ by over 2 eV. The precursor's carbon has no sink in the model's main runs, so any that stays shuts the face, and limits the growth by assumption. A lack of deposition by the precursor alone, or a window's upper end, is therefore no sign that it's stable. In the other limit, if its carbon can also become graphite with no barrier, which may be too easy, the precursor alone first goes on depositing at 375 °C in rev-vdW-DF2. Only bare C atoms and chains become graphite, so any other fragments can jam the face, and delay that by over 100 K. Each functional takes free Co(iPr-amd)2 at its own lowest spin, with 1 unpaired electron in rev-vdW-DF2, but 3 in r²SCAN+rVV10 and 3 in RPBE. On the face they all began from rev-vdW-DF2's spin, so one that favours another may bind it too weakly, by up to several tenths of an eV. Near or below the simulated amounts of C*, DFT's layers rebuild the face or react, so their saturation is unsure, and a real face may go on reacting.", "rev-vdW-DF2": 648.0, "optB88-vdW": 648.0}, {"member": "Co(tmeda)Cl2", "note": "No temperature can be given in rev-vdW-DF2, r²SCAN+rVV10, optB88-vdW and RPBE. The precursor's carbon has no sink in the model's main runs, so any that stays shuts the face, and limits the growth by assumption. A lack of deposition by the precursor alone, or a window's upper end, is therefore no sign that it's stable. In the other limit, if its carbon can also become graphite with no barrier, which may be too easy, the precursor alone still stops up to 650 °C in rev-vdW-DF2. Other residues, or fragments that don't reach bare C, can still shut the face, so that is no sign of stability either."}, {"member": "Co2(CO)8", "note": "Perhaps lower in rev-vdW-DF2, r²SCAN+rVV10, optB88-vdW and RPBE. With no Hubbard U, rev-vdW-DF2 forms CoO from its elements with a static energy of -1.58 eV, 32% less in size than r²SCAN+rVV10's -2.33, so it may miss an oxide. The precursor's carbon has no sink in the model's main runs, so any that stays shuts the face, and limits the growth by assumption. A lack of deposition by the precursor alone, or a window's upper end, is therefore no sign that it's stable. In the other limit, if its carbon can also become graphite with no barrier, which may be too easy, the precursor alone first goes on depositing at 50 °C in rev-vdW-DF2. Only bare C atoms and chains become graphite, so any other fragments can jam the face, and delay that by over 100 K.", "rev-vdW-DF2": 323.0, "r²SCAN+rVV10": 323.0, "optB88-vdW": 323.0, "RPBE": 323.0}, {"member": "CoCp(CO)2", "note": "With shared crowding, 523 K. With no Hubbard U, rev-vdW-DF2 forms CoO from its elements with a static energy of -1.58 eV, 32% less in size than r²SCAN+rVV10's -2.33, so it may miss an oxide. The precursor's carbon has no sink in the model's main runs, so any that stays shuts the face, and limits the growth by assumption. A lack of deposition by the precursor alone, or a window's upper end, is therefore no sign that it's stable. In the other limit, if its carbon can also become graphite with no barrier, which may be too easy, the precursor alone first goes on depositing at 225 °C in rev-vdW-DF2. Only bare C atoms and chains become graphite, so any other fragments can jam the face, and delay that by over 100 K.", "rev-vdW-DF2": 498.0, "r²SCAN+rVV10": 548.0, "optB88-vdW": 548.0, "RPBE": 548.0}, {"member": "CoCp2", "note": "No temperature can be given in RPBE. With shared crowding, 498 K. The precursor's carbon has no sink in the model's main runs, so any that stays shuts the face, and limits the growth by assumption. A lack of deposition by the precursor alone, or a window's upper end, is therefore no sign that it's stable. In the other limit, if its carbon can also become graphite with no barrier, which may be too easy, the precursor alone first goes on depositing at 200 °C in rev-vdW-DF2. Only bare C atoms and chains become graphite, so any other fragments can jam the face, and delay that by over 100 K.", "r²SCAN+rVV10": 523.0, "optB88-vdW": 523.0}]}, {"quantity": "the width of the film's window of self-limited growth up to 400 °C, in K (25 for each temperature in it)", "methods_and_checks": ["Our own mean-field simulations of thermal ALD on one face of the film, every 25 °C from 50 to 650 °C, with rate constants from plane-wave DFT: rev-vdW-DF2's structures and vibrations, and each functional's single points. Doses are 10 Pa of the precursor for 2 s and 100 Pa of each co-reactant for 10 s. optB88-vdW is close kin to rev-vdW-DF2, and RPBE has no dispersion, which can give a molecule a false barrier to landing. The model has only the film's own surface and buries free carbon only where a quantity says so, so it can miss the decomposition that ends a real window. It assumes that by-products never return, so that an uphill cycle can run, that a dose of Si or B limits itself, and that just one layer of a compound film can react in a cycle, and mixes freely. It also assumes that H and a co-reactant's own species don't crowd the precursor's, though in DFT's layers they do. Many windows rest on that, so a note gives rev-vdW-DF2's value with shared crowding where it differs. Each cycle has its own list of steps, whose choice can change a carbon-bearing precursor's growth hundreds of times, and decide whether there is any. A full layer can jam, since a step's products need their whole size in it, which can give a false lack of growth. Growth can be very sensitive to those sizes: making one residue 7% smaller cut one cycle's a hundredfold, and giving fragments that differ only in H their own sizes, in place of one, moved some onsets by over 200 K, in several functionals alike. Growth counts as the film's where it's near its composition, the precursor doesn't go on depositing with its residues, and no one foreign solid stays favoured, with over one atom a nm² of its foreign elements on the face, through all the doses (in unlimited growth, the precursor's) of the last cycle, or of most of the last ones where they swing. One usually is after some dose, so a real film may be impure. Growth doesn't count as self-limited where a longer dose of the precursor, or of a co-reactant with Al or Zn, was found to raise the deposit steeply, to several layers. All four functionals put every checked deposition from a halide, a carbonyl or RuO4 too far uphill, by about half of its enthalpy's mean size, so a lack of growth, or etching, may be false even where they agree. This model missed our pass mark against published processes (70% of each outcome right, and temperatures within 50 K, better than guessing their median and 75% in order). So did an earlier version, whose cases guided its changes. It ran at its own doses, on flat faces, and is fitted to no case, but wasn't built blind to any. Growth counted, self-limited or not, at any temperature that the paper tried, unless one foreign solid stayed favoured. The figures are rev-vdW-DF2's. Its new cases are too few for a pass. Of 6 processes that grew the metal, it grew it in 3, but all of those are just old cases with one more dose. In 6 that grew an oxide or a nitride, it grew no metal, but nothing else either. For 7 precursors, its temperatures of decomposition were a mean 219 K from the published ones (42% of the absolute temperature; +162 K with its sign), or 120 K (23%; +40 K) if their carbon can become graphite, against 85 K for guessing their median. Many of the published ones are only upper bounds, and one is disputed. On the old cases, which are no test of the changes, it grew the metal in 19 of the 24 that did (RPBE in 4, and rev-vdW-DF2 in 2 if every adsorbate crowds every other), and wrongly in 3 of the 11 that didn't. It was off by 78 K (16%; +58 K) in 18 lowest reported temperatures of growth, against 47 K for guessing, and by 267 K (50%; +255 K) in 8 of decomposition, or 126 K (24%; +37 K) with graphite, against 86 K. Temperatures outside 50 to 650 °C count as those ends, and without graphite 9 of the 15 precursors didn't decompose below 650 °C. Most of the processes that grew the metal burn the ligands of Ru, Rh or Ir, and none confirms the model's growth from a chloride, or of a silicide or an aluminide. The model also missed our pass mark on published processes for Co, Cu, Ni, Pt, W and four nitrides, with no silicide or aluminide among them. They were listed beforehand, but the model was then changed after runs on closely related cycles, and a few weren't calculated. In rev-vdW-DF2 it grew the metal in 13 of 15 that did (7 if every adsorbate crowds every other, and 4 in RPBE), though two of those were only a Cu precursor's own decomposition. The count stayed at 13 until more of nitrogen's steps were added, which made it 14, but that came after these results had been seen, so the gain is no test. It grew the metal in just 2 of 12 more that had been set aside as poorer tests. It grew a conducting nitride in 2 of 10 that did, and only from 450 °C. Of 28 that gave an oxide, another nitride or nothing, it wrongly grew the conductor in 11 (4 with that crowding), and nothing in 14. With O₂ or O₃ as the only co-reactant, all 12 processes of Co, Cu, Ni and W really gave oxides, but it gave the metal in 7. It was off by a mean 122 K (23% of the absolute temperature; +89 K with its sign) in 11 lowest reported temperatures of growth, most of all on the nitrides, against 79 K for guessing their median. In 11 temperatures of decomposition, many only bounds and none on Cu or Ni, it was off by 264 K (51%; +264 K), or 135 K (26%; +84 K) with graphite, against 66 K. Those figures count as 650 °C the 2 that didn't grow below that, and the 7 that didn't decompose (1 with graphite)."], "members": [{"member": "Co(CH2CHCH2)(CO)3", "note": "With shared crowding, 0 K. The precursor's own deposition leaves 0 K of rev-vdW-DF2's window if its carbon can also become graphite with no barrier. At 325 °C rev-vdW-DF2 favours solid C after Co(CH2CHCH2)(CO)3, by 1.07 eV an atom; and Co3O4 after H2O, by 0.27 eV an atom. The model keeps such atoms on top, for another dose to remove, so a real film may be less pure, or that solid. With no Hubbard U, rev-vdW-DF2 forms CoO from its elements with a static energy of -1.58 eV, 32% less in size than r²SCAN+rVV10's -2.33, so it may miss an oxide. The precursor's carbon has no sink in the model's main runs, so any that stays shuts the face, and limits the growth by assumption. A lack of deposition by the precursor alone, or a window's upper end, is therefore no sign that it's stable. In the other limit, if its carbon can also become graphite with no barrier, which may be too easy, the precursor alone first goes on depositing at 100 °C in rev-vdW-DF2. Only bare C atoms and chains become graphite, so any other fragments can jam the face, and delay that by over 100 K. Growth counts as self-limited at 600 to 650 °C in RPBE, though it's unlimited at a lower temperature. Only thresholds tell the two apart, so it may still rise in step with the dose. Near or below the simulated amounts of C*, DFT's layers rebuild the face or react, so their saturation is unsure, and a real face may go on reacting.", "rev-vdW-DF2": 175.0, "r²SCAN+rVV10": 0.0, "optB88-vdW": 150.0, "RPBE": 25.0}, {"member": "Co(CO)3(NO)", "note": "With no Hubbard U, rev-vdW-DF2 forms CoO from its elements with a static energy of -1.58 eV, 32% less in size than r²SCAN+rVV10's -2.33, so it may miss an oxide. At 150 °C in r²SCAN+rVV10; 300 to 350 °C in RPBE the deposit rises in step with the precursor's dose, though the precursor alone deposits almost nothing. That run has only the shared steps, and may crowd the precursor's own O, N or Si differently, so either result may be false. The precursor's carbon has no sink in the model's main runs, so any that stays shuts the face, and limits the growth by assumption. A lack of deposition by the precursor alone, or a window's upper end, is therefore no sign that it's stable. In the other limit, if its carbon can also become graphite with no barrier, which may be too easy, the precursor alone first goes on depositing at 225 °C in rev-vdW-DF2. Only bare C atoms and chains become graphite, so any other fragments can jam the face, and delay that by over 100 K.", "rev-vdW-DF2": 0.0, "r²SCAN+rVV10": 0.0, "optB88-vdW": 0.0, "RPBE": 25.0}, {"member": "Co(EtCp)2", "note": "With shared crowding, 0 K. The precursor's own deposition leaves 0 K of rev-vdW-DF2's window if its carbon can also become graphite with no barrier. At 325 °C rev-vdW-DF2 favours solid C after Co(EtCp)2, by 0.73 eV an atom; and Co3O4 after H2O, by 0.27 eV an atom. The model keeps such atoms on top, for another dose to remove, so a real film may be less pure, or that solid. With no Hubbard U, rev-vdW-DF2 forms CoO from its elements with a static energy of -1.58 eV, 32% less in size than r²SCAN+rVV10's -2.33, so it may miss an oxide. The precursor's carbon has no sink in the model's main runs, so any that stays shuts the face, and limits the growth by assumption. A lack of deposition by the precursor alone, or a window's upper end, is therefore no sign that it's stable. In the other limit, if its carbon can also become graphite with no barrier, which may be too easy, the precursor alone first goes on depositing at 200 °C in rev-vdW-DF2. Only bare C atoms and chains become graphite, so any other fragments can jam the face, and delay that by over 100 K. At 250 °C in rev-vdW-DF2 the cycles don't settle, but swing, and their mean is given. Such swings need the model's uniform layer, and may not be real. Near or below the simulated amounts of C*, DFT's layers rebuild the face or react, so their saturation is unsure, and a real face may go on reacting.", "rev-vdW-DF2": 175.0, "r²SCAN+rVV10": 75.0, "optB88-vdW": 125.0, "RPBE": 0.0}, {"member": "Co(Me-amd)2", "note": "With shared crowding, 0 K. The precursor's own deposition leaves 0 K of rev-vdW-DF2's window if its carbon can also become graphite with no barrier. At 350 °C rev-vdW-DF2 favours solid C after Co(Me-amd)2, by 0.81 eV an atom; and Co3O4 after H2O, by 0.29 eV an atom. The model keeps such atoms on top, for another dose to remove, so a real film may be less pure, or that solid. With no Hubbard U, rev-vdW-DF2 forms CoO from its elements with a static energy of -1.58 eV, 32% less in size than r²SCAN+rVV10's -2.33, so it may miss an oxide. The precursor's carbon has no sink in the model's main runs, so any that stays shuts the face, and limits the growth by assumption. A lack of deposition by the precursor alone, or a window's upper end, is therefore no sign that it's stable. In the other limit, if its carbon can also become graphite with no barrier, which may be too easy, the precursor alone first goes on depositing at 250 °C in rev-vdW-DF2. Only bare C atoms and chains become graphite, so any other fragments can jam the face, and delay that by over 100 K. Each functional takes free Co(Me-amd)2 at its own lowest spin, with 1 unpaired electron in rev-vdW-DF2, but 3 in r²SCAN+rVV10. On the face they all began from rev-vdW-DF2's spin, so one that favours another may bind it too weakly, by up to several tenths of an eV. Near or below the simulated amounts of C*, DFT's layers rebuild the face or react, so their saturation is unsure, and a real face may go on reacting.", "rev-vdW-DF2": 125.0, "r²SCAN+rVV10": 75.0, "optB88-vdW": 75.0, "RPBE": 0.0}, {"member": "Co(acac)2", "note": "With shared crowding, 0 K. The precursor's own deposition leaves 0 K of rev-vdW-DF2's window if its carbon can also become graphite with no barrier. At 325 °C rev-vdW-DF2 favours solid C after Co(acac)2, by 0.84 eV an atom; and Co3O4 after H2O, by 0.27 eV an atom. The model keeps such atoms on top, for another dose to remove, so a real film may be less pure, or that solid. With no Hubbard U, rev-vdW-DF2 forms CoO from its elements with a static energy of -1.58 eV, 32% less in size than r²SCAN+rVV10's -2.33, so it may miss an oxide. The precursor's carbon has no sink in the model's main runs, so any that stays shuts the face, and limits the growth by assumption. A lack of deposition by the precursor alone, or a window's upper end, is therefore no sign that it's stable. In the other limit, if its carbon can also become graphite with no barrier, which may be too easy, the precursor alone first goes on depositing at 150 °C in rev-vdW-DF2. Only bare C atoms and chains become graphite, so any other fragments can jam the face, and delay that by over 100 K. Each functional takes free Co(acac)2 at its own lowest spin, with 1 unpaired electron in rev-vdW-DF2, but 3 in r²SCAN+rVV10. On the face they all began from rev-vdW-DF2's spin, so one that favours another may bind it too weakly, by up to several tenths of an eV. Near or below the simulated amounts of C*, DFT's layers rebuild the face or react, so their saturation is unsure, and a real face may go on reacting.", "rev-vdW-DF2": 175.0, "r²SCAN+rVV10": 100.0, "optB88-vdW": 150.0, "RPBE": 0.0}, {"member": "Co(acac)3", "note": "With shared crowding, 0 K. The precursor's own deposition leaves 0 K of rev-vdW-DF2's window if its carbon can also become graphite with no barrier. At 325 °C rev-vdW-DF2 favours solid C after Co(acac)3, by 0.75 eV an atom; and Co3O4 after H2O, by 0.27 eV an atom. The model keeps such atoms on top, for another dose to remove, so a real film may be less pure, or that solid. With no Hubbard U, rev-vdW-DF2 forms CoO from its elements with a static energy of -1.58 eV, 32% less in size than r²SCAN+rVV10's -2.33, so it may miss an oxide. As the precursor lands, a ligand already lets go of much of its hold on the metal, so its binding includes that, and its first barriers aren't those of the whole molecule. Whether a search finds such a form is partly chance, and can make similar precursors' binding differ by over 2 eV. The precursor's carbon has no sink in the model's main runs, so any that stays shuts the face, and limits the growth by assumption. A lack of deposition by the precursor alone, or a window's upper end, is therefore no sign that it's stable. In the other limit, if its carbon can also become graphite with no barrier, which may be too easy, the precursor alone first goes on depositing at 175 °C in rev-vdW-DF2. Only bare C atoms and chains become graphite, so any other fragments can jam the face, and delay that by over 100 K. Near or below the simulated amounts of C*, DFT's layers rebuild the face or react, so their saturation is unsure, and a real face may go on reacting.", "rev-vdW-DF2": 175.0, "r²SCAN+rVV10": 100.0, "optB88-vdW": 175.0, "RPBE": 0.0}, {"member": "Co(iPr-amd)2", "note": "With shared crowding, 0 K. The precursor's own deposition leaves 50 K of rev-vdW-DF2's window if its carbon can also become graphite with no barrier. At 375 °C rev-vdW-DF2 favours solid C after Co(iPr-amd)2, by 0.70 eV an atom; and Co3O4 after H2O, by 0.30 eV an atom. The model keeps such atoms on top, for another dose to remove, so a real film may be less pure, or that solid. With no Hubbard U, rev-vdW-DF2 forms CoO from its elements with a static energy of -1.58 eV, 32% less in size than r²SCAN+rVV10's -2.33, so it may miss an oxide. As the precursor lands, a ligand already lets go of much of its hold on the metal, so its binding includes that, and its first barriers aren't those of the whole molecule. Whether a search finds such a form is partly chance, and can make similar precursors' binding differ by over 2 eV. The precursor's carbon has no sink in the model's main runs, so any that stays shuts the face, and limits the growth by assumption. A lack of deposition by the precursor alone, or a window's upper end, is therefore no sign that it's stable. In the other limit, if its carbon can also become graphite with no barrier, which may be too easy, the precursor alone first goes on depositing at 375 °C in rev-vdW-DF2. Only bare C atoms and chains become graphite, so any other fragments can jam the face, and delay that by over 100 K. Each functional takes free Co(iPr-amd)2 at its own lowest spin, with 1 unpaired electron in rev-vdW-DF2, but 3 in r²SCAN+rVV10 and 3 in RPBE. On the face they all began from rev-vdW-DF2's spin, so one that favours another may bind it too weakly, by up to several tenths of an eV. Near or below the simulated amounts of C*, DFT's layers rebuild the face or react, so their saturation is unsure, and a real face may go on reacting.", "rev-vdW-DF2": 75.0, "r²SCAN+rVV10": 100.0, "optB88-vdW": 75.0, "RPBE": 0.0}, {"member": "Co(tmeda)Cl2", "note": "With no Hubbard U, rev-vdW-DF2 forms CoO from its elements with a static energy of -1.58 eV, 32% less in size than r²SCAN+rVV10's -2.33, so it may miss an oxide. The precursor's carbon has no sink in the model's main runs, so any that stays shuts the face, and limits the growth by assumption. A lack of deposition by the precursor alone, or a window's upper end, is therefore no sign that it's stable. In the other limit, if its carbon can also become graphite with no barrier, which may be too easy, the precursor alone still stops up to 650 °C in rev-vdW-DF2. Other residues, or fragments that don't reach bare C, can still shut the face, so that is no sign of stability either.", "rev-vdW-DF2": 0.0, "r²SCAN+rVV10": 0.0, "optB88-vdW": 0.0, "RPBE": 0.0}, {"member": "Co2(CO)8", "note": "With no Hubbard U, rev-vdW-DF2 forms CoO from its elements with a static energy of -1.58 eV, 32% less in size than r²SCAN+rVV10's -2.33, so it may miss an oxide. The precursor's carbon has no sink in the model's main runs, so any that stays shuts the face, and limits the growth by assumption. A lack of deposition by the precursor alone, or a window's upper end, is therefore no sign that it's stable. In the other limit, if its carbon can also become graphite with no barrier, which may be too easy, the precursor alone first goes on depositing at 50 °C in rev-vdW-DF2. Only bare C atoms and chains become graphite, so any other fragments can jam the face, and delay that by over 100 K.", "rev-vdW-DF2": 0.0, "r²SCAN+rVV10": 0.0, "optB88-vdW": 0.0, "RPBE": 0.0}, {"member": "CoCl2", "note": "For this halide the functionals may err downhill. rev-vdW-DF2's enthalpy of 1/2 [CoCl2]2(g) → Co(s) + Cl2(g) at 25 °C is 0.99 eV, 40% under ωB97M-V's 1.66 (which uses the metal's measured sublimation), and optB88-vdW's is near it. So their growth, above all by the precursor alone, may be false or begin too cold. With no Hubbard U, rev-vdW-DF2 forms CoO from its elements with a static energy of -1.58 eV, 32% less in size than r²SCAN+rVV10's -2.33, so it may miss an oxide. In rev-vdW-DF2 CoCl2's dose is over 10,000 times its vapour pressure at 50 to 225 °C, so it would probably just condense there. The model doesn't let it, so any growth there may be false.", "rev-vdW-DF2": 0.0, "r²SCAN+rVV10": 0.0, "optB88-vdW": 0.0, "RPBE": 0.0}, {"member": "CoCp(CO)2", "note": "With shared crowding, 0 K. The precursor's own deposition leaves 0 K of rev-vdW-DF2's window if its carbon can also become graphite with no barrier. At 350 °C rev-vdW-DF2 favours solid C after CoCp(CO)2, by 0.97 eV an atom; and Co3O4 after H2O, by 0.29 eV an atom. The model keeps such atoms on top, for another dose to remove, so a real film may be less pure, or that solid. With no Hubbard U, rev-vdW-DF2 forms CoO from its elements with a static energy of -1.58 eV, 32% less in size than r²SCAN+rVV10's -2.33, so it may miss an oxide. The precursor's carbon has no sink in the model's main runs, so any that stays shuts the face, and limits the growth by assumption. A lack of deposition by the precursor alone, or a window's upper end, is therefore no sign that it's stable. In the other limit, if its carbon can also become graphite with no barrier, which may be too easy, the precursor alone first goes on depositing at 225 °C in rev-vdW-DF2. Only bare C atoms and chains become graphite, so any other fragments can jam the face, and delay that by over 100 K. At 275 °C in optB88-vdW the cycles don't settle, but swing, and their mean is given. Such swings need the model's uniform layer, and may not be real.", "rev-vdW-DF2": 150.0, "r²SCAN+rVV10": 100.0, "optB88-vdW": 125.0, "RPBE": 0.0}, {"member": "CoCp2", "note": "With shared crowding, 0 K. The precursor's own deposition leaves 0 K of rev-vdW-DF2's window if its carbon can also become graphite with no barrier. At 350 °C rev-vdW-DF2 favours solid C after CoCp2, by 0.90 eV an atom; and Co3O4 after H2O, by 0.29 eV an atom. The model keeps such atoms on top, for another dose to remove, so a real film may be less pure, or that solid. With no Hubbard U, rev-vdW-DF2 forms CoO from its elements with a static energy of -1.58 eV, 32% less in size than r²SCAN+rVV10's -2.33, so it may miss an oxide. The precursor's carbon has no sink in the model's main runs, so any that stays shuts the face, and limits the growth by assumption. A lack of deposition by the precursor alone, or a window's upper end, is therefore no sign that it's stable. In the other limit, if its carbon can also become graphite with no barrier, which may be too easy, the precursor alone first goes on depositing at 200 °C in rev-vdW-DF2. Only bare C atoms and chains become graphite, so any other fragments can jam the face, and delay that by over 100 K.", "rev-vdW-DF2": 150.0, "r²SCAN+rVV10": 50.0, "optB88-vdW": 100.0, "RPBE": 0.0}, {"member": "CoH(PF3)4", "note": "With no Hubbard U, rev-vdW-DF2 forms CoO from its elements with a static energy of -1.58 eV, 32% less in size than r²SCAN+rVV10's -2.33, so it may miss an oxide. Growth counts as self-limited at 500 to 575 °C in rev-vdW-DF2; 650 °C in r²SCAN+rVV10, though it's unlimited at a lower temperature. Only thresholds tell the two apart, so it may still rise in step with the dose.", "rev-vdW-DF2": 0.0, "r²SCAN+rVV10": 0.0, "optB88-vdW": 0.0, "RPBE": 0.0}], "agreement": {"margin": 25.0, "all methods but RPBE": {"on_each_member's_sign": {"agree": 7, "disagree": 0, "too_close_to_tell": 6}, "on_each_pair's_order": {"agree": 35, "disagree": 4, "too_close_to_tell": 39}}, "all methods": {"on_each_member's_sign": {"agree": 0, "disagree": 0, "too_close_to_tell": 13}, "on_each_pair's_order": {"agree": 0, "disagree": 4, "too_close_to_tell": 74}}, "r²SCAN+rVV10 against rev-vdW-DF2": {"on_each_member's_sign": {"agree": 7, "disagree": 0, "too_close_to_tell": 6}, "on_each_pair's_order": {"agree": 35, "disagree": 3, "too_close_to_tell": 40}, "mean_difference": -46.2, "mean_absolute_difference_as_percent_of_the_mean_size": 54.2, "mean_absolute_difference_in_changes_between_members_as_percent_of_their_mean_size": 71.6}, "optB88-vdW against rev-vdW-DF2": {"on_each_member's_sign": {"agree": 8, "disagree": 0, "too_close_to_tell": 5}, "on_each_pair's_order": {"agree": 49, "disagree": 0, "too_close_to_tell": 29}, "mean_difference": -17.3, "mean_absolute_difference_as_percent_of_the_mean_size": 18.8, "mean_absolute_difference_in_changes_between_members_as_percent_of_their_mean_size": 25.5}, "RPBE against rev-vdW-DF2": {"on_each_member's_sign": {"agree": 0, "disagree": 0, "too_close_to_tell": 13}, "on_each_pair's_order": {"agree": 0, "disagree": 0, "too_close_to_tell": 78}, "mean_difference": -88.5, "mean_absolute_difference_as_percent_of_the_mean_size": 100.0, "mean_absolute_difference_in_changes_between_members_as_percent_of_their_mean_size": 102.1}}}]}